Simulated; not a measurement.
{"material": "P6₃/mmc Ti₂GaN(0001) on Pnma YScO₃(100)", "family": "metals on semiconductors and insulators", "design": {"substrate": "YScO3", "film": "Ti2GaN", "fit": 1}, "method": "One abrupt interface between two stoichiometric slabs in vacuum, at 0 K, with the film strained to the substrate. Indices are on the axes of each space group's standard setting. Each crystal was relaxed beforehand in r²SCAN+rVV10 in VASP. The learned potential PET-MAD ranked its faces and endings, and with D3 chose the arrangement, and but for magnetic metals and some other magnets set the film's thinning and inner displacements and each slab's far face, which DFT holds as they are. r²SCAN+rVV10 in our DFT code (PAW, 480 eV, dipole correction) relaxed up to 6 Å on each side of the interface, and the same atoms of each slab alone, for up to three pairs of endings. The values are those of the pair with the highest work of separation less the cost of its two cuts, which is the potential's less what the bare slabs gain in DFT. Band edges are those of the unstrained bulk crystals in HSE06, plus any spin–orbit shift from r²SCAN in VASP, lined up by the atoms' potentials in each slab's middle, and followed to the interface along any field there.", "check_against_measurements": {"summary": "The barriers were compared with published measurements on 249 pairs, whatever face was measured and with a pair's two barriers related by its measured gap, and were 0.45 eV off for electrons and 0.53 for holes (root mean square), with the largest misses on wide gaps. Their differences between two substrates under one metal beat predicting none, though for electrons only narrowly without the gaps of over 5 eV, but those between two metals on one substrate didn't: they were 0.44 eV off against 0.38, though 70% of those measured at 0.2 eV or more had the right sign. The works were compared with those of 62 pairs, mostly from liquid drops on ceramics or glass and then raised by 28% (the median by which the solid metals' calculated surface energies exceed their liquids' measured surface tensions), and were 0.76 J/m² too high on average, most of all on nitrides, SiC and diamond, and their differences were worse than predicting none (1.04 against 0.54 J/m²). The dipole is unchecked. Where two metals' barriers were calculated to differ by 0.65 eV or more, the measured difference was typically a third of that, so a ranking of metals is the calculation's, and may not hold in real contacts. The 25 electron barriers that were calculated at 0.6 eV or less, with 1.5 eV or more for holes, were 0.5 eV too low on average. About a fifth of the library was added after this comparison: most of its magnets, ordered alloys and semimetals, every crystal of over 24 atoms, and those with Pr, Nd or a noble gas. Eleven electron barriers with those metals, seven of them Cr's, were then 0.77 eV off, or 0.43 without Cr on BN, which was 2.2 eV too low. Three more were stopped unfinished.", "properties": {"electron barrier": {"bar": "missed, with an error in a change of substrate of 0.63 eV, against a bar of 0.40 and 1.31 for predicting no change", "least_change_taken_as_resolved": "0.65 eV"}, "hole barrier": {"bar": "missed, with an error in a change of substrate of 0.80 eV, against a bar of 0.40 and 1.71 for predicting no change", "least_change_taken_as_resolved": "0.8 eV"}}, "failed": {"a barrier's change between two metals on one substrate": "an error of 0.44 eV, against a bar of 0.40 and 0.38 for predicting no change", "work of separation": "an error in a change of 1.04 J/m², against a bar of 0.45 and 0.54 for predicting no change"}}, "known_limit": "Against measurements of liquid metals on crystals with a gap, this method's works of separation did worse than predicting no change. They are those of ideal, clean faces, and can be many times the measured ones, above all on diamond, SiC and nitrides.", "warnings": ["Nothing tests how far the two crystals would react in time, or whether this interface could be grown. Other faces, endings or oxygen contents can give very different values."], "caution": "Some of these results are doubtful; see the notes after them.", "substrate": {"formula": "YScO3", "space_group": "Pnma", "lattice_lengths_A": [5.715, 7.888, 5.417], "face": "(100)", "cells_in_the_ending": 1, "outer_planes_before_relaxing": "O₂, YO at 0.8 Å, Sc₂ at 1.1 Å, YO at 1.4 Å", "on_the_relaxed_bare_face": "each element's outermost atom lies at a depth of 0.0 Å for O, 0.7 Å for Y and 0.9 Å for Sc", "hse06_gap_eV": 6.3, "r2scan_rvv10_gap_without_spin_orbit_coupling_eV": 5.03, "spin_orbit_coupling_included": true, "bare_ionisation_energy_eV": 7.09, "bare_electron_affinity_eV": 0.78}, "film": {"formula": "Ti2GaN", "space_group": "P6_3/mmc", "lattice_lengths_A": [2.993, 2.993, 13.243], "face": "(0001)", "cells_in_the_ending": 1, "outer_planes_before_relaxing": "Ti, N at 1.2 Å, Ti at 2.3 Å", "on_the_relaxed_bare_face": "each element's outermost atom lies at a depth of 0.0 Å for Ti, 1.1 Å for N and 4.4 Å for Ga", "note": "The lattice lengths are the unstrained crystal's, and the bare levels the strained film's.", "bare_work_function_eV": 4.87}, "fit": "11 cells of Ti₂GaN(0001) on 2 of YScO₃(100), with [5-4-10] along [010], in 85.5 Å² and 228 atoms; the film is strained by +2.8% and −2.5% in the plane and +0.0% along its normal", "values": {"electron_barrier_eV": 1.25, "hole_barrier_eV": 5.05, "work_of_separation_J_per_m2": 2.35, "shortest_distance_across_A": 2.04, "interface_dipole_eV": 2.84}, "standard_errors": {}, "definitions": {"electron_barrier_eV": "The substrate's conduction edge less the Fermi level.", "hole_barrier_eV": "The Fermi level less the substrate's valence edge.", "work_of_separation_J_per_m2": "The energy to part the interface into two relaxed slabs, with the film still strained.", "shortest_distance_across_A": "The shortest distance between an atom of the substrate and one of the film.", "interface_dipole_eV": "How far joining raises the film's levels against the substrate's, from where a common vacuum level puts them."}, "search": ["the learned potential PET-MAD, with D3's dispersion, relaxed 32 placings of 2 pairs of endings, and has a work of separation of 2.94 J/m² for this one", "YScO₃ ends, before relaxing and in one cell of its face, in O₂, YO at 0.8 Å, Sc₂ at 1.1 Å, YO at 1.4 Å", "Ti₂GaN ends, before relaxing and in one cell of its face, in Ti, N at 1.2 Å, Ti at 2.3 Å"], "other_endings": ["in the same DFT with Ti₂GaN ending in Ga, Ti at 2.2 Å, which ranks 0.92 J/m² behind: electron barrier 2.26 eV, hole barrier 4.04 eV, dipole +1.29 eV and work of separation 1.45 J/m², with a bare work function of 4.34 eV for Ti₂GaN and Ga–O nearest across (its joined cell's furthest atom, of Ga, moved 0.60 Å)"], "bonding": "shortest distance across 2.04 Å (Ti–O, the film's atom first); contacts within 1.17 times their covalent radii and 0.7 Å of both atoms' shortest: Ti–O 18.7 per nm² at 2.04–2.60 Å, Ti–Sc 4.7 per nm² at 2.75–3.06 Å, Ti–Y 1.2 per nm² at 2.89 Å", "structure": {"cell_A": [[0.0, 7.888, 0.0], [-10.834, 0.0, 0.0], [0.0, 0.0, 44.8]], "symbols": "O O Y O Sc Sc O Y O O O O Y O Sc Sc O Y O O O O Y O Sc Sc O Y O O O O Y O Sc Sc O Y O O O O Y O Sc Sc O Y O O O O Y O Sc Sc O Y O O O O Y O Sc Sc O Y O O O O Y O Sc Sc O Y O O O O Y O Sc Sc O Y O O O O Y O Sc Sc O Y O O O O Y O Sc Sc O Y O O O O Y O Sc Sc O Y O O O O Y O Sc Sc O Y O O O O Y O Sc Sc O Y O O Ga Ti N Ti Ga Ti N Ti Ga Ti N Ti Ga Ti N Ti Ga Ti N Ti Ga Ti N Ti Ga Ti N Ti Ga Ti N Ti Ga Ti N Ti Ga Ti N Ti Ga Ti N Ti Ga Ti N Ti Ga Ti N Ti Ga Ti N Ti Ga Ti N Ti Ga Ti N Ti Ga Ti N Ti Ga Ti N Ti Ga Ti N Ti Ga Ti N Ti Ga Ti N Ti Ga Ti N Ti", "substrate_atoms": 140, "positions_from_the_learned_potential_A": [[-1.98, 3.81, 6.59], [-1.98, 0.14, 6.59], [-2.62, 5.92, 7.26], [-4.84, 1.97, 7.04], [-5.59, 0.12, 7.45], [-5.59, 3.83, 7.45], [-0.51, 5.92, 7.6], [-2.76, 1.98, 7.6], [-3.84, 4.49, 8.55], [-3.84, 7.35, 8.55], [-1.02, 3.44, 9.19], [-1.02, 0.51, 9.19], [-5.27, 5.92, 9.86], [-3.43, 1.97, 9.87], [-2.74, 0.02, 10.23], [-2.74, 3.92, 10.23], [-2.03, 5.92, 10.48], [-0.11, 1.97, 10.62], [-4.37, 4.48, 11.38], [-4.37, 7.35, 11.38], [-1.68, 3.41, 11.99], [-1.68, 0.53, 11.99], [-2.81, 5.92, 12.72], [-4.71, 1.97, 12.76], [-5.42, 0.0, 13.09], [-5.42, 3.94, 13.09], [-0.7, 5.92, 13.41], [-2.61, 1.97, 13.45], [-3.73, 4.48, 14.19], [-3.73, 7.36, 14.19], [-1.03, 3.41, 14.84], [-1.03, 0.53, 14.84], [-5.31, 5.92, 15.58], [-3.41, 1.97, 15.62], [-2.71, 0.0, 15.95], [-2.71, 3.94, 15.95], [-2.01, 5.92, 16.27], [-0.1, 1.97, 16.31], [-4.39, 4.48, 17.05], [-4.39, 7.36, 17.05], [-1.68, 3.41, 17.7], [-1.68, 0.53, 17.7], [-2.81, 5.92, 18.44], [-4.71, 1.97, 18.48], [-5.42, 0.0, 18.8], [-5.42, 3.94, 18.8], [-0.7, 5.92, 19.13], [-2.61, 1.97, 19.17], [-3.73, 4.48, 19.9], [-3.73, 7.36, 19.9], [-1.03, 3.47, 20.55], [-1.0, 0.52, 20.58], [-5.3, 5.98, 21.29], [-3.33, 1.96, 21.39], [-2.67, 7.85, 21.6], [-2.73, 4.0, 21.63], [-1.97, 5.9, 22.02], [-0.1, 2.03, 21.95], [-4.32, 4.65, 22.88], [-4.34, 7.44, 22.85], [-1.68, 3.4, 23.29], [-1.62, 0.24, 23.44], [-2.9, 6.12, 24.13], [-4.78, 2.09, 24.03], [-5.55, 0.11, 24.63], [-5.46, 4.02, 24.57], [-0.94, 5.89, 25.47], [-2.66, 1.86, 24.5], [-3.96, 5.01, 25.89], [-3.24, 7.85, 25.8], [-7.4, 3.81, 6.59], [-7.4, 0.14, 6.59], [-8.04, 5.92, 7.26], [-10.26, 1.97, 7.04], [-0.17, 0.12, 7.45], [-0.17, 3.83, 7.45], [-5.92, 5.92, 7.6], [-8.18, 1.98, 7.6], [-9.26, 4.49, 8.55], [-9.26, 7.35, 8.55], [-6.43, 3.44, 9.19], [-6.43, 0.51, 9.19], [-10.69, 5.92, 9.86], [-8.84, 1.97, 9.87], [-8.16, 0.02, 10.23], [-8.16, 3.92, 10.23], [-7.45, 5.92, 10.48], [-5.53, 1.97, 10.62], [-9.79, 4.48, 11.38], [-9.79, 7.35, 11.38], [-7.1, 3.41, 11.99], [-7.1, 0.53, 11.99], [-8.23, 5.92, 12.72], [-10.13, 1.97, 12.76], [0.0, 0.0, 13.09], [0.0, 3.94, 13.09], [-6.12, 5.92, 13.41], [-8.02, 1.97, 13.45], [-9.15, 4.48, 14.19], [-9.15, 7.36, 14.19], [-6.44, 3.41, 14.84], [-6.44, 0.53, 14.84], [-10.73, 5.92, 15.58], [-8.83, 1.97, 15.62], [-8.13, 0.0, 15.95], [-8.13, 3.94, 15.95], [-7.42, 5.92, 16.27], [-5.52, 1.97, 16.31], [-9.81, 4.48, 17.05], [-9.81, 7.36, 17.05], [-7.1, 3.41, 17.7], [-7.1, 0.53, 17.7], [-8.23, 5.92, 18.44], [-10.13, 1.97, 18.48], [0.0, 0.0, 18.8], [0.0, 3.94, 18.8], [-6.12, 5.92, 19.13], [-8.02, 1.97, 19.17], [-9.15, 4.48, 19.9], [-9.15, 7.36, 19.9], [-6.44, 3.37, 20.57], [-6.42, 0.45, 20.58], [-10.72, 5.9, 21.27], [-8.79, 1.97, 21.41], [-8.11, 7.85, 21.64], [-8.1, 3.95, 21.57], [-7.41, 5.91, 21.93], [-5.47, 1.9, 21.97], [-9.83, 4.4, 22.8], [-9.69, 7.2, 22.9], [-7.15, 3.65, 23.47], [-7.06, 0.6, 23.35], [-8.23, 5.71, 24.01], [-10.4, 1.88, 24.1], [-10.76, 7.81, 24.59], [-0.22, 4.01, 24.5], [-6.29, 6.05, 24.94], [-8.25, 2.06, 24.52], [-9.55, 3.76, 25.84], [-9.01, 6.66, 25.85], [-8.86, 6.51, 38.21], [-10.17, 5.33, 36.05], [-8.52, 4.86, 34.9], [-8.85, 6.53, 33.75], [-10.15, 5.35, 31.62], [-8.86, 6.54, 29.46], [-8.51, 4.92, 28.3], [-10.14, 5.37, 27.13], [-10.83, 0.77, 38.21], [-1.3, 7.48, 36.05], [-10.49, 7.01, 34.9], [-10.82, 0.8, 33.75], [-1.28, 7.5, 31.62], [-10.83, 0.79, 29.46], [-10.53, 7.0, 28.31], [-1.39, 7.47, 27.13], [-9.84, 3.64, 38.21], [-0.32, 2.46, 36.05], [-9.51, 1.99, 34.9], [-9.83, 3.66, 33.75], [-0.3, 2.48, 31.62], [-9.85, 3.67, 29.45], [-9.51, 2.0, 28.34], [-0.28, 2.4, 27.08], [-2.95, 0.05, 38.21], [-4.26, 6.76, 36.05], [-2.61, 6.29, 34.9], [-2.94, 0.08, 33.75], [-4.24, 6.78, 31.62], [-2.94, 0.04, 29.49], [-2.62, 6.24, 28.29], [-4.25, 6.73, 27.2], [-1.97, 2.92, 38.21], [-3.27, 1.74, 36.05], [-1.63, 1.27, 34.9], [-1.95, 2.95, 33.75], [-3.25, 1.76, 31.62], [-1.92, 2.93, 29.45], [-1.62, 1.24, 28.32], [-3.32, 1.63, 27.32], [-0.98, 5.79, 38.21], [-2.29, 4.61, 36.05], [-0.64, 4.14, 34.9], [-0.97, 5.82, 33.75], [-2.27, 4.63, 31.62], [-0.97, 5.8, 29.43], [-0.63, 4.11, 28.26], [-2.31, 4.51, 27.1], [-5.9, 7.23, 38.21], [-7.21, 6.04, 36.05], [-5.57, 5.57, 34.9], [-5.89, 7.25, 33.75], [-7.19, 6.06, 31.62], [-5.9, 7.24, 29.49], [-5.57, 5.58, 28.32], [-7.13, 6.17, 27.0], [-4.92, 2.21, 38.21], [-6.23, 1.02, 36.05], [-4.58, 0.55, 34.9], [-4.91, 2.23, 33.75], [-6.21, 1.05, 31.62], [-4.9, 2.22, 29.53], [-4.63, 0.52, 28.39], [-6.29, 1.09, 27.3], [-3.94, 5.07, 38.21], [-5.24, 3.89, 36.05], [-3.6, 3.42, 34.9], [-3.92, 5.1, 33.75], [-5.22, 3.91, 31.62], [-3.9, 5.09, 29.48], [-3.56, 3.38, 28.36], [-5.19, 3.9, 27.32], [-7.87, 1.49, 38.21], [-9.18, 0.31, 36.05], [-7.54, 7.72, 34.9], [-7.86, 1.51, 33.75], [-9.16, 0.33, 31.62], [-7.88, 1.53, 29.51], [-7.54, 7.73, 28.34], [-9.19, 0.28, 27.24], [-6.89, 4.36, 38.21], [-8.2, 3.18, 36.05], [-6.55, 2.7, 34.9], [-6.88, 4.38, 33.75], [-8.18, 3.2, 31.62], [-6.89, 4.43, 29.48], [-6.55, 2.75, 28.42], [-8.18, 3.25, 27.26]], "relaxed_positions_A": [[-1.98, 3.81, 6.59], [-1.98, 0.14, 6.59], [-2.62, 5.92, 7.26], [-4.84, 1.97, 7.04], [-5.59, 0.12, 7.45], [-5.59, 3.83, 7.45], [-0.51, 5.92, 7.6], [-2.76, 1.98, 7.6], [-3.84, 4.49, 8.55], [-3.84, 7.35, 8.55], [-1.02, 3.44, 9.19], [-1.02, 0.51, 9.19], [-5.27, 5.92, 9.86], [-3.43, 1.97, 9.87], [-2.74, 0.02, 10.23], [-2.74, 3.92, 10.23], [-2.03, 5.92, 10.48], [-0.11, 1.97, 10.62], [-4.37, 4.48, 11.38], [-4.37, 7.35, 11.38], [-1.68, 3.41, 11.99], [-1.68, 0.53, 11.99], [-2.81, 5.92, 12.72], [-4.71, 1.97, 12.76], [-5.42, 0.0, 13.09], [-5.42, 3.94, 13.09], [-0.7, 5.92, 13.41], [-2.61, 1.97, 13.45], [-3.73, 4.48, 14.19], [-3.73, 7.36, 14.19], [-1.03, 3.41, 14.84], [-1.03, 0.53, 14.84], [-5.31, 5.92, 15.58], [-3.41, 1.97, 15.62], [-2.71, 0.0, 15.95], [-2.71, 3.94, 15.95], [-2.01, 5.92, 16.27], [-0.1, 1.97, 16.31], [-4.39, 4.48, 17.05], [-4.39, 7.36, 17.05], [-1.68, 3.41, 17.7], [-1.68, 0.53, 17.7], [-2.81, 5.92, 18.44], [-4.71, 1.97, 18.48], [-5.42, 0.0, 18.8], [-5.42, 3.94, 18.8], [-0.7, 5.92, 19.13], [-2.61, 1.97, 19.17], [-3.73, 4.48, 19.9], [-3.73, 7.36, 19.9], [-1.04, 3.46, 20.52], [-1.01, 0.54, 20.55], [-5.3, 6.0, 21.33], [-3.34, 1.97, 21.37], [-2.66, 7.87, 21.63], [-2.73, 4.01, 21.66], [-1.96, 5.91, 22.0], [-0.12, 2.04, 21.98], [-4.32, 4.66, 22.85], [-4.35, 7.46, 22.81], [-1.67, 3.38, 23.28], [-1.61, 0.26, 23.43], [-2.88, 6.16, 24.17], [-4.78, 2.12, 24.01], [-5.52, 0.15, 24.69], [-5.43, 4.06, 24.58], [-0.93, 5.87, 25.48], [-2.68, 1.86, 24.51], [-3.93, 5.01, 25.86], [-3.38, 7.83, 25.7], [-7.4, 3.81, 6.59], [-7.4, 0.14, 6.59], [-8.04, 5.92, 7.26], [-10.26, 1.97, 7.04], [-0.17, 0.12, 7.45], [-0.17, 3.83, 7.45], [-5.92, 5.92, 7.6], [-8.18, 1.98, 7.6], [-9.26, 4.49, 8.55], [-9.26, 7.35, 8.55], [-6.43, 3.44, 9.19], [-6.43, 0.51, 9.19], [-10.69, 5.92, 9.86], [-8.84, 1.97, 9.87], [-8.16, 0.02, 10.23], [-8.16, 3.92, 10.23], [-7.45, 5.92, 10.48], [-5.53, 1.97, 10.62], [-9.79, 4.48, 11.38], [-9.79, 7.35, 11.38], [-7.1, 3.41, 11.99], [-7.1, 0.53, 11.99], [-8.23, 5.92, 12.72], [-10.13, 1.97, 12.76], [0.0, 0.0, 13.09], [0.0, 3.94, 13.09], [-6.12, 5.92, 13.41], [-8.02, 1.97, 13.45], [-9.15, 4.48, 14.19], [-9.15, 7.36, 14.19], [-6.44, 3.41, 14.84], [-6.44, 0.53, 14.84], [-10.73, 5.92, 15.58], [-8.83, 1.97, 15.62], [-8.13, 0.0, 15.95], [-8.13, 3.94, 15.95], [-7.42, 5.92, 16.27], [-5.52, 1.97, 16.31], [-9.81, 4.48, 17.05], [-9.81, 7.36, 17.05], [-7.1, 3.41, 17.7], [-7.1, 0.53, 17.7], [-8.23, 5.92, 18.44], [-10.13, 1.97, 18.48], [0.0, 0.0, 18.8], [0.0, 3.94, 18.8], [-6.12, 5.92, 19.13], [-8.02, 1.97, 19.17], [-9.15, 4.48, 19.9], [-9.15, 7.36, 19.9], [-6.46, 3.35, 20.53], [-6.44, 0.46, 20.55], [-10.7, 5.9, 21.3], [-8.81, 1.97, 21.39], [-8.11, 7.86, 21.68], [-8.1, 3.94, 21.59], [-7.42, 5.91, 21.91], [-5.49, 1.9, 21.99], [-9.83, 4.39, 22.77], [-9.69, 7.19, 22.9], [-7.13, 3.65, 23.43], [-7.05, 0.64, 23.33], [-8.22, 5.67, 24.07], [-10.37, 1.9, 24.09], [-10.73, 7.82, 24.64], [-0.2, 3.99, 24.53], [-6.26, 6.09, 24.87], [-8.25, 2.07, 24.51], [-9.44, 3.83, 25.76], [-9.02, 6.68, 25.83], [-8.82, 6.5, 38.24], [-10.13, 5.32, 36.09], [-8.49, 4.85, 34.94], [-8.81, 6.53, 33.78], [-10.11, 5.34, 31.65], [-8.83, 6.52, 29.46], [-8.47, 4.91, 28.29], [-10.12, 5.37, 27.12], [-10.79, 0.77, 38.24], [-1.27, 7.47, 36.09], [-10.46, 7.0, 34.94], [-10.78, 0.79, 33.78], [-1.25, 7.49, 31.65], [-10.79, 0.78, 29.47], [-10.49, 7.0, 28.32], [-1.33, 7.43, 27.16], [-9.81, 3.63, 38.24], [-0.28, 2.45, 36.09], [-9.47, 1.98, 34.94], [-9.8, 3.66, 33.78], [-0.26, 2.47, 31.65], [-9.82, 3.66, 29.46], [-9.47, 1.99, 28.34], [-0.27, 2.36, 27.13], [-2.92, 0.05, 38.24], [-4.22, 6.76, 36.09], [-2.58, 6.28, 34.94], [-2.9, 0.07, 33.78], [-4.2, 6.78, 31.65], [-2.9, 0.03, 29.52], [-2.6, 6.23, 28.31], [-4.24, 6.73, 27.21], [-1.93, 2.92, 38.24], [-3.24, 1.74, 36.09], [-1.59, 1.26, 34.94], [-1.92, 2.94, 33.78], [-3.22, 1.76, 31.65], [-1.88, 2.93, 29.46], [-1.6, 1.22, 28.35], [-3.29, 1.6, 27.33], [-0.95, 5.79, 38.24], [-2.25, 4.6, 36.09], [-0.61, 4.13, 34.94], [-0.93, 5.81, 33.78], [-2.23, 4.63, 31.65], [-0.93, 5.78, 29.44], [-0.6, 4.09, 28.25], [-2.3, 4.5, 27.12], [-5.87, 7.22, 38.24], [-7.18, 6.04, 36.09], [-5.53, 5.57, 34.94], [-5.86, 7.24, 33.78], [-7.16, 6.06, 31.65], [-5.87, 7.2, 29.5], [-5.54, 5.56, 28.33], [-7.08, 6.17, 27.0], [-4.89, 2.2, 38.24], [-6.19, 1.02, 36.09], [-4.55, 0.55, 34.94], [-4.87, 2.22, 33.78], [-6.17, 1.04, 31.65], [-4.87, 2.22, 29.54], [-4.58, 0.49, 28.43], [-6.22, 1.06, 27.36], [-3.9, 5.07, 38.24], [-5.21, 3.89, 36.09], [-3.56, 3.42, 34.94], [-3.89, 5.09, 33.78], [-5.19, 3.91, 31.65], [-3.87, 5.07, 29.49], [-3.53, 3.37, 28.36], [-5.18, 3.83, 27.31], [-7.84, 1.48, 38.24], [-9.15, 0.3, 36.09], [-7.5, 7.72, 34.94], [-7.83, 1.51, 33.78], [-9.13, 0.32, 31.65], [-7.84, 1.51, 29.52], [-7.49, 7.7, 28.37], [-9.12, 0.27, 27.24], [-6.86, 4.35, 38.24], [-8.16, 3.17, 36.09], [-6.52, 2.7, 34.94], [-6.84, 4.38, 33.78], [-8.14, 3.19, 31.65], [-6.86, 4.42, 29.49], [-6.54, 2.73, 28.42], [-8.15, 3.23, 27.25]], "largest_force_eV_per_A": 0.014}, "notes_on_the_results": {"warnings": ["The slab of YScO₃ carries a field, by which its levels are put 0.24 eV lower at the interface than in its middle. The values are less sure for that."]}, "run_times": ["structure search with the learned potential PET-MAD and D3 (228 atoms): 465 s on 16 vCPUs (AMD EPYC).", "r²SCAN+rVV10 potentials and edges of a bulk crystal in our DFT code (20 atoms): 13 s on 16 vCPUs (AMD EPYC).", "HSE06 band edges of a bulk crystal in our DFT code (20 atoms): 14 s on 60 vCPUs (AMD EPYC).", "r²SCAN+rVV10 relaxation of a slab in our DFT code, 5 runs (88 to 228 atoms): 73 to 2,014 s each on 16 vCPUs (Intel Xeon).", "r²SCAN+rVV10 single point of a slab in our DFT code, 2 runs (228 atoms): 281 to 351 s each on 60 vCPUs (AMD EPYC).", "r²SCAN+rVV10 single point of a slab in our DFT code, 3 runs (88 to 140 atoms): 37 to 343 s each on 16 vCPUs (Intel Xeon)."]}